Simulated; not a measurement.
{"material": "amorphous Si₈₅Mg₁₀Y₅ oxynitride with 30% N", "family": "silicate, aluminate and oxynitride glasses", "design": {"Al": 0, "Mg": 10, "Sr": 0, "La": 0, "Y": 5, "Sc": 0, "Ta": 0, "Ti": 0, "nitrogen": 30}, "nominal_atomic_percent": {"Si": 32.31, "Mg": 3.8, "Y": 1.9, "O": 43.39, "N": 18.59}, "method": "One small cell of this glass, which a learned potential quenched from the melt. r²SCAN in the DFT code relaxed the atoms without spin, in a cell whose volume the potential had set, and HSE06 was run on the result. A gap lies between a cell's highest filled and lowest empty levels at Γ, so tail and defect states count. The formation energy is from the elements' crystals and O₂ and N₂ molecules, with no correction. The quench is many orders of magnitude faster than any real melt's, and the glass has no hydrogen or pores, so a deposited film may be denser or lighter. This composition may crystallise, unmix or lose nitrogen when it is really melted.", "check_against_measurements": "None of these values has been checked against measurements.", "atoms_in_the_cell": {"Mg": 3, "N": 15, "O": 34, "Si": 26, "Y": 1}, "shows_crystalline_order": false, "formation_energy_ev_per_atom": -2.275, "r2scan_gap_ev": 3.073, "hse06_gap_ev": 4.025, "relaxation": {"converged": true, "steps": 6, "energy_change_ev": -0.151, "largest_force_left_ev_per_angstrom": 0.039}, "structure_from_the_learned_potential": {"cubic_cell_side_angstrom": 10.076, "positions_angstrom": {"Mg": [[7.662, 0.964, 4.335], [8.351, 1.321, 9.765], [0.033, 3.153, 4.76]], "N": [[9.891, 7.198, 4.557], [7.553, 9.715, 2.835], [3.295, 0.936, 4.113], [9.474, 5.063, 2.834], [5.828, 8.007, 8.594], [4.505, 2.469, 8.798], [2.462, 8.278, 4.299], [4.792, 0.189, 6.903], [8.908, 5.714, 9.361], [1.853, 6.059, 8.795], [9.928, 0.607, 8.296], [9.469, 0.121, 0.821], [7.059, 6.981, 3.608], [1.951, 6.142, 5.944], [0.178, 1.969, 6.254]], "O": [[3.118, 9.3, 1.917], [5.932, 8.108, 1.293], [5.052, 8.944, 3.609], [3.673, 7.567, 7.205], [9.145, 7.699, 2.049], [0.654, 9.336, 5.993], [6.683, 4.175, 9.408], [4.117, 4.67, 0.16], [1.915, 0.01, 9.749], [3.713, 7.192, 0.253], [5.573, 2.677, 1.325], [4.435, 9.92, 9.858], [0.225, 9.642, 3.357], [6.037, 7.936, 5.971], [0.214, 8.105, 9.389], [8.456, 3.373, 1.011], [6.698, 0.966, 8.973], [4.031, 3.405, 3.229], [8.194, 0.147, 5.991], [3.777, 2.568, 6.202], [4.459, 6.328, 4.571], [2.154, 5.751, 3.402], [1.713, 5.131, 1.086], [3.709, 4.789, 7.523], [2.914, 1.721, 1.481], [1.854, 2.888, 8.18], [5.749, 1.882, 4.341], [8.732, 2.473, 3.539], [6.794, 4.062, 3.059], [9.666, 4.718, 5.735], [6.655, 5.522, 6.015], [1.475, 3.241, 3.149], [9.208, 3.057, 8.754], [9.732, 6.843, 7.254]], "Si": [[2.881, 5.762, 0.104], [4.442, 1.313, 5.422], [0.23, 6.141, 5.854], [0.349, 2.273, 7.872], [3.399, 3.185, 7.668], [5.211, 0.909, 8.508], [5.021, 8.167, 10.05], [3.482, 9.376, 3.505], [2.851, 6.62, 4.556], [6.44, 8.473, 2.822], [8.361, 4.186, 9.651], [0.329, 9.693, 9.619], [6.047, 6.582, 4.974], [5.578, 2.986, 2.974], [3.057, 0.279, 0.728], [1.145, 4.839, 2.576], [8.806, 6.706, 3.303], [2.82, 6.168, 7.379], [8.359, 3.733, 2.622], [0.191, 6.592, 8.841], [5.244, 3.51, 9.99], [9.668, 0.394, 6.54], [5.039, 8.491, 7.145], [0.765, 8.646, 4.531], [9.088, 9.371, 2.216], [2.86, 2.279, 3.031]], "Y": [[7.388, 6.522, 7.727]]}}, "structure_relaxed_by_dft": {"cubic_cell_side_angstrom": 10.076, "positions_angstrom": {"Mg": [[7.684, 0.938, 4.379], [8.362, 1.265, 9.73], [10.076, 3.153, 4.799]], "N": [[9.878, 7.22, 4.579], [7.554, 9.744, 2.835], [3.289, 0.941, 4.083], [9.456, 5.079, 2.84], [5.82, 8.055, 8.589], [4.5, 2.469, 8.782], [2.46, 8.274, 4.269], [4.79, 0.204, 6.868], [8.908, 5.694, 9.365], [1.864, 6.047, 8.789], [9.935, 0.585, 8.3], [9.497, 0.117, 0.828], [7.06, 7.008, 3.6], [1.948, 6.126, 5.945], [0.214, 1.945, 6.256]], "O": [[3.148, 9.308, 1.905], [5.916, 8.143, 1.29], [5.062, 8.969, 3.633], [3.681, 7.563, 7.179], [9.156, 7.72, 2.063], [0.725, 9.331, 6.018], [6.69, 4.148, 9.42], [4.12, 4.65, 0.164], [1.936, 10.049, 9.733], [3.729, 7.174, 0.237], [5.567, 2.656, 1.341], [4.436, 9.938, 9.849], [0.199, 9.671, 3.399], [6.036, 7.922, 5.983], [0.222, 8.081, 9.408], [8.433, 3.36, 1.041], [6.692, 0.979, 8.946], [4.014, 3.408, 3.218], [8.259, 0.079, 5.98], [3.73, 2.578, 6.196], [4.453, 6.327, 4.574], [2.132, 5.755, 3.404], [1.713, 5.128, 1.086], [3.738, 4.799, 7.511], [2.887, 1.725, 1.46], [1.846, 2.923, 8.195], [5.736, 1.887, 4.354], [8.712, 2.487, 3.571], [6.767, 4.061, 3.066], [9.65, 4.729, 5.733], [6.689, 5.523, 5.973], [1.455, 3.238, 3.132], [9.212, 3.025, 8.786], [9.734, 6.841, 7.262]], "Si": [[2.884, 5.751, 0.098], [4.404, 1.327, 5.421], [0.222, 6.144, 5.852], [0.355, 2.252, 7.874], [3.379, 3.204, 7.672], [5.211, 0.92, 8.481], [5.011, 8.192, 10.051], [3.488, 9.368, 3.49], [2.844, 6.625, 4.561], [6.45, 8.506, 2.812], [8.378, 4.164, 9.67], [0.341, 9.678, 9.624], [6.049, 6.588, 4.958], [5.562, 2.982, 2.99], [3.056, 0.285, 0.71], [1.129, 4.841, 2.575], [8.816, 6.728, 3.305], [2.824, 6.174, 7.371], [8.344, 3.735, 2.641], [0.188, 6.578, 8.838], [5.253, 3.483, 9.999], [9.711, 0.373, 6.548], [5.035, 8.497, 7.133], [0.76, 8.667, 4.549], [9.096, 9.391, 2.224], [2.842, 2.284, 3.005]], "Y": [[7.377, 6.527, 7.711]]}}, "run_times": ["a learned potential's quench at 7 K/ps in LAMMPS, 4 melts to a run, 4 runs (400 to 402 atoms): 4,256 to 4,359 s each on 4 vCPUs (AMD EPYC).", "a learned potential's quench of 6 small cells in LAMMPS (79 atoms): 311 s on 4 vCPUs (AMD EPYC).", "r²SCAN relaxation, 6 runs (76 to 79 atoms): 21 to 129 s each on 16 vCPUs (Intel Xeon).", "r²SCAN single point, 6 runs (76 to 79 atoms): 6 to 16 s each on 16 vCPUs (Intel Xeon).", "HSE06 single point, 6 runs (76 to 79 atoms): 17 to 39 s each on 16 vCPUs (Intel Xeon)."]}